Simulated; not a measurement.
{"series": "Wet etching by OH⁻, with 3 further water molecules: Ge(GeH₃)–GeH₃, with H or OH on the centre", "what_changes": "the number of OH groups on the centre", "about": "These values are gathered from the members' own records, and the series may have further members that aren't given here. A pair of members is compared in the methods that have both. The methods disagree on it if two put it in opposite orders, each by more than any stated margin, and it's otherwise too close to tell if one is within that margin. Signs are counted likewise. A percentage is null where the mean size is within the margin. Agreement between methods doesn't show that they're right.", "quantities": [{"quantity": "the free-energy barrier at 25 °C, in kJ/mol, as the largest rise from the separate reactants, their complex or an intermediate", "methods_and_checks": ["Each cluster is a free molecule, whose name gives the bond that breaks after a dash, or as atoms 1 and 2 of its SMILES, and one step's rate isn't a film's etch rate. The functionals' values are def2-TZVPD single points by PySCF 2.15.1, in SMD water unless another continuum is named, on B3LYP-D4's structures, which a learned potential proposed, and with B3LYP-D4's vibrations. Any CCSD(T) is Psi4 1.11's DLPNO, with MP2's correction to the basis limit and ωB97M-V's solvation. The separate reactants are the cluster alone, and the etchant with its waters, each at 1 mol/L but for water, which is pure. Every method's barrier is along the path whose top is the lowest found by ωB97M-V, though it may start from a minimum beside that path, and every method's highest free energy is on that same path, which needn't be the lowest by the other methods. These calculations missed their check against measurements. ωB97M-V's barriers are 13 kJ/mol (17%) off on average for molecules in water, and order 49 of 53 clearly different pairs rightly, but its differences are about as far off as the measured ones are large. Against films' etch rates it's 27 kJ/mol (30%) off for Si, Ge and their compounds, and 44 (54%) too low for metals' oxides. It orders only 24 of 35 clear pairs of films rightly, and wrongly makes nitride faster than silica in dilute HF, and Ge slower than Si in H₂O₂.", "Water's own path also runs in such a bath, so a barrier above water's doesn't mean that this etchant slows the step."], "members": [{"member": "GeH₂(GeH₃)–GeH₃", "note": "Direct. Its record lists a doubt.", "ωB97M-V": 110.6, "PBE0-D3(BJ)": 107.4, "r²SCAN-D4": 94.8, "LC-ωPBE-D3(BJ)": 120.1, "CCSD(T)": 112.3, "ωB97M-V in C-PCM": 101.6}, {"member": "GeH(GeH₃)(OH)–GeH₃", "note": "Associative.", "ωB97M-V": 78.8, "PBE0-D3(BJ)": 76.5, "r²SCAN-D4": 67.8, "LC-ωPBE-D3(BJ)": 89.6, "ωB97M-V in C-PCM": 70.1}, {"member": "Ge(GeH₃)(OH)₂–GeH₃", "note": "Associative.", "ωB97M-V": 74.5, "PBE0-D3(BJ)": 72.3, "r²SCAN-D4": 56.6, "LC-ωPBE-D3(BJ)": 87.2, "ωB97M-V in C-PCM": 60.4}], "agreement": {"margin": 4.0, "all methods": {"on_each_member's_sign": {"agree": 3, "disagree": 0}, "on_each_pair's_order": {"agree": 2, "disagree": 0, "too_close_to_tell": 1}}, "PBE0-D3(BJ) against ωB97M-V": {"on_each_member's_sign": {"agree": 3, "disagree": 0}, "on_each_pair's_order": {"agree": 3, "disagree": 0}, "mean_difference": -2.57, "mean_absolute_difference_as_percent_of_the_mean_size": 2.9, "mean_absolute_difference_in_changes_between_members_as_percent_of_their_mean_size": 2.8}, "r²SCAN-D4 against ωB97M-V": {"on_each_member's_sign": {"agree": 3, "disagree": 0}, "on_each_pair's_order": {"agree": 3, "disagree": 0}, "mean_difference": -14.9, "mean_absolute_difference_as_percent_of_the_mean_size": 16.9, "mean_absolute_difference_in_changes_between_members_as_percent_of_their_mean_size": 19.1}, "LC-ωPBE-D3(BJ) against ωB97M-V": {"on_each_member's_sign": {"agree": 3, "disagree": 0}, "on_each_pair's_order": {"agree": 2, "disagree": 0, "too_close_to_tell": 1}, "mean_difference": 11.0, "mean_absolute_difference_as_percent_of_the_mean_size": 12.5, "mean_absolute_difference_in_changes_between_members_as_percent_of_their_mean_size": 8.9}, "ωB97M-V in C-PCM against ωB97M-V": {"on_each_member's_sign": {"agree": 3, "disagree": 0}, "on_each_pair's_order": {"agree": 3, "disagree": 0}, "mean_difference": -10.6, "mean_absolute_difference_as_percent_of_the_mean_size": 12.1, "mean_absolute_difference_in_changes_between_members_as_percent_of_their_mean_size": 15.0}}}, {"quantity": "the path's highest free energy above the separate reactants at 25 °C, in kJ/mol", "methods_and_checks": ["Each cluster is a free molecule, whose name gives the bond that breaks after a dash, or as atoms 1 and 2 of its SMILES, and one step's rate isn't a film's etch rate. The functionals' values are def2-TZVPD single points by PySCF 2.15.1, in SMD water unless another continuum is named, on B3LYP-D4's structures, which a learned potential proposed, and with B3LYP-D4's vibrations. Any CCSD(T) is Psi4 1.11's DLPNO, with MP2's correction to the basis limit and ωB97M-V's solvation. The separate reactants are the cluster alone, and the etchant with its waters, each at 1 mol/L but for water, which is pure. Every method's barrier is along the path whose top is the lowest found by ωB97M-V, though it may start from a minimum beside that path, and every method's highest free energy is on that same path, which needn't be the lowest by the other methods. These calculations missed their check against measurements. ωB97M-V's barriers are 13 kJ/mol (17%) off on average for molecules in water, and order 49 of 53 clearly different pairs rightly, but its differences are about as far off as the measured ones are large. Against films' etch rates it's 27 kJ/mol (30%) off for Si, Ge and their compounds, and 44 (54%) too low for metals' oxides. It orders only 24 of 35 clear pairs of films rightly, and wrongly makes nitride faster than silica in dilute HF, and Ge slower than Si in H₂O₂.", "Water's own path also runs in such a bath, so a barrier above water's doesn't mean that this etchant slows the step."], "members": [{"member": "GeH₂(GeH₃)–GeH₃", "ωB97M-V": 110.6, "PBE0-D3(BJ)": 107.4, "r²SCAN-D4": 94.8, "LC-ωPBE-D3(BJ)": 120.1, "CCSD(T)": 112.3, "ωB97M-V in C-PCM": 101.6}, {"member": "GeH(GeH₃)(OH)–GeH₃", "ωB97M-V": 78.8, "PBE0-D3(BJ)": 76.5, "r²SCAN-D4": 67.8, "LC-ωPBE-D3(BJ)": 89.6, "ωB97M-V in C-PCM": 70.1}, {"member": "Ge(GeH₃)(OH)₂–GeH₃", "ωB97M-V": 74.5, "PBE0-D3(BJ)": 72.3, "r²SCAN-D4": 56.6, "LC-ωPBE-D3(BJ)": 87.2, "ωB97M-V in C-PCM": 60.4}], "agreement": {"margin": 4.0, "all methods": {"on_each_member's_sign": {"agree": 3, "disagree": 0}, "on_each_pair's_order": {"agree": 2, "disagree": 0, "too_close_to_tell": 1}}, "PBE0-D3(BJ) against ωB97M-V": {"on_each_member's_sign": {"agree": 3, "disagree": 0}, "on_each_pair's_order": {"agree": 3, "disagree": 0}, "mean_difference": -2.57, "mean_absolute_difference_as_percent_of_the_mean_size": 2.9, "mean_absolute_difference_in_changes_between_members_as_percent_of_their_mean_size": 2.8}, "r²SCAN-D4 against ωB97M-V": {"on_each_member's_sign": {"agree": 3, "disagree": 0}, "on_each_pair's_order": {"agree": 3, "disagree": 0}, "mean_difference": -14.9, "mean_absolute_difference_as_percent_of_the_mean_size": 16.9, "mean_absolute_difference_in_changes_between_members_as_percent_of_their_mean_size": 19.1}, "LC-ωPBE-D3(BJ) against ωB97M-V": {"on_each_member's_sign": {"agree": 3, "disagree": 0}, "on_each_pair's_order": {"agree": 2, "disagree": 0, "too_close_to_tell": 1}, "mean_difference": 11.0, "mean_absolute_difference_as_percent_of_the_mean_size": 12.5, "mean_absolute_difference_in_changes_between_members_as_percent_of_their_mean_size": 8.9}, "ωB97M-V in C-PCM against ωB97M-V": {"on_each_member's_sign": {"agree": 3, "disagree": 0}, "on_each_pair's_order": {"agree": 3, "disagree": 0}, "mean_difference": -10.6, "mean_absolute_difference_as_percent_of_the_mean_size": 12.1, "mean_absolute_difference_in_changes_between_members_as_percent_of_their_mean_size": 15.0}}}]}